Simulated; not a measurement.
{"series": "Single impacts of H at 5 eV on Si(100)-(2×1), with one H on each dimer atom, along the normal", "what_changes": "the aim", "about": "These values are gathered from the members' own records, and the series may have further members that aren't given here. A pair of members is compared in the methods that have both. The methods disagree on it if two put it in opposite orders, each by more than any stated margin, and it's otherwise too close to tell if one is within that margin. Signs are counted likewise. A percentage is null where the mean size is within the margin. Agreement between methods doesn't show that they're right.", "quantities": [{"quantity": "the share of its energy that the projectile takes away, in %", "methods_and_checks": ["Each value is from one trajectory of a neutral atom into a slab at rest, by Born–Oppenheimer dynamics in VASP in the functional that is named. It hasn't been checked against measurements. The periodic cells are small, which can change what leaves and the damage. Such cells were tested against much larger ones with Ar, on a learned potential. Where either cell lost an atom off its top, both lost as many in about 70%. The counts of broken bonds differed by 28% of their mean. Bonds are judged by distance."], "members": [{"member": "a point 0.1 Å from the highest Si atom", "note": "In r²SCAN: The H is reflected, and keeps 1.52 eV (30.4% of its energy). Nothing else leaves within 223 fs. No bond is left broken or new. Its own record lists a doubt.", "r²SCAN": 30.4}, {"member": "point 1 of an evenly scattered sequence", "note": "In r²SCAN: The H is reflected, and keeps 4.09 eV (81.7% of its energy). Nothing else leaves within 96 fs. No bond is left broken or new.", "r²SCAN": 81.7}]}, {"quantity": "the projectile's greatest depth beneath the host's highest atom, in Å", "methods_and_checks": ["Each value is from one trajectory of a neutral atom into a slab at rest, by Born–Oppenheimer dynamics in VASP in the functional that is named. It hasn't been checked against measurements."], "members": [{"member": "a point 0.1 Å from the highest Si atom", "note": "Its own record lists a doubt.", "r²SCAN": -1.03}, {"member": "point 1 of an evenly scattered sequence", "r²SCAN": 1.47}]}, {"quantity": "the greatest kinetic energy of any of the slab's atoms, in eV", "methods_and_checks": ["Each value is from one trajectory of a neutral atom into a slab at rest, by Born–Oppenheimer dynamics in VASP in the functional that is named. It hasn't been checked against measurements."], "members": [{"member": "a point 0.1 Å from the highest Si atom", "note": "Its own record lists a doubt.", "r²SCAN": 2.67}, {"member": "point 1 of an evenly scattered sequence", "r²SCAN": 0.69}]}, {"quantity": "the potential energy at the step with the greatest force on the projectile, in eV", "methods_and_checks": ["Single points in VASP on structures from one r²SCAN trajectory for each member, counted from the slab at rest and the projectile far away. All the methods share those structures, and what an impact leaves is partly chance, so their agreement doesn't make a jump between members a trend. No such energy has been checked against a measurement."], "members": [{"member": "a point 0.1 Å from the highest Si atom", "note": "Its own record lists a doubt.", "r²SCAN": 2.54, "r²SCAN+rVV10": 2.52, "PBEsol": 2.44, "RPBE": 2.71}, {"member": "point 1 of an evenly scattered sequence", "r²SCAN": 4.58, "r²SCAN+rVV10": 4.55, "PBEsol": 4.41, "RPBE": 4.75}], "agreement": {"margin": 0.2, "all methods": {"on_each_member's_sign": {"agree": 2, "disagree": 0}, "on_each_pair's_order": {"agree": 1, "disagree": 0}}, "r²SCAN+rVV10 against r²SCAN": {"on_each_member's_sign": {"agree": 2, "disagree": 0}, "on_each_pair's_order": {"agree": 1, "disagree": 0}, "mean_difference": -0.025, "mean_absolute_difference_as_percent_of_the_mean_size": 0.7, "mean_absolute_difference_in_changes_between_members_as_percent_of_their_mean_size": 0.5}, "PBEsol against r²SCAN": {"on_each_member's_sign": {"agree": 2, "disagree": 0}, "on_each_pair's_order": {"agree": 1, "disagree": 0}, "mean_difference": -0.135, "mean_absolute_difference_as_percent_of_the_mean_size": 3.8, "mean_absolute_difference_in_changes_between_members_as_percent_of_their_mean_size": 3.4}, "RPBE against r²SCAN": {"on_each_member's_sign": {"agree": 2, "disagree": 0}, "on_each_pair's_order": {"agree": 1, "disagree": 0}, "mean_difference": 0.17, "mean_absolute_difference_as_percent_of_the_mean_size": 4.8, "mean_absolute_difference_in_changes_between_members_as_percent_of_their_mean_size": 0.0}}}]}